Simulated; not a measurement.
{"formula": "Ra2GdOsO6", "space_group": "Fm-3m", "property": "magnetic ground state among collinear orders", "method": {"name": "r²SCAN", "program": "dft", "known_error": "On compounds whose moments are Gd's in our tests, it told rightly whether a magnet has a net moment or is an antiferromagnet in 74 of 88, and gave a net moment to 14 of the 68 antiferromagnets."}, "notes": ["The moments are spins alone, and a site's is that within a sphere whose radius is about 0.4 of its atom's shortest bond. That holds only a third to three quarters of a 4d or 5d ion's spin.", "The values with spin–orbit coupling rest on a further run, with no atom moved and the spins started along c. All the others leave it out.", "Nearly all the compounds of Ra from which the hull is built are copies of like elements' compounds, so a missing competing phase is likelier than usual.", "The magnetic orders were compared without spin–orbit coupling, which is strong on Os, and can change which is lowest."], "caution": "Some of these results are doubtful; see the notes after them.", "values": {"magnetic_order": "antiferromagnetic", "kind_of_order_is_decided_in_this_method": true, "net_moment_μB_per_formula_unit": 0.0, "site_moments_μB": {"Gd": [6.83, -6.83], "Os": [1.35, -1.35], "O": [0.1, -0.1]}, "with_spin_orbit": {"sizes_of_spin_moments_μB": {"Gd": 6.8, "Os": 1.31}}, "without_it_on_the_same_k_points": {"sizes_of_spin_moments_μB": {"Gd": 6.83, "Os": 1.35}}, "list_of_orders": [{"order": "the ground state's order (spins opposed in 2/3 of the Os–Os pairs at 6.02 Å, 2/3 of the Gd–Gd pairs at 6.02 Å and 2/3 of the Gd–Os pairs at 4.26 Å)", "energy_meV_per_magnetic_atom": -48}, {"order": "spins opposed in 2/3 of the Os–Os pairs at 6.02 Å, 2/3 of the Gd–Gd pairs at 6.02 Å and 1/3 of the Gd–Os pairs at 4.26 Å", "energy_meV_per_magnetic_atom": -39}, {"order": "spins opposed in half of the Os–Os pairs at 6.02 Å, half of the Gd–Gd pairs at 6.02 Å and half of the Gd–Os pairs at 4.26 Å", "energy_meV_per_magnetic_atom": -38}, {"order": "Gd opposed to Os (spins opposed in none of the Os–Os pairs at 6.02 Å, none of the Gd–Gd pairs at 6.02 Å and all of the Gd–Os pairs at 4.26 Å)", "energy_meV_per_magnetic_atom": -27}, {"order": "parallel spins", "energy_meV_per_magnetic_atom": 0}]}, "structure": {"cell": {"a": 8.517}, "sites": [["Ra", "8c", 0.25, 0.25, 0.25], ["Gd", "4a", 0, 0, 0], ["Os", "4b", 0.5, 0.5, 0.5], ["O", "24e", 0.2678, 0, 0]], "relaxed_in": "r²SCAN", "starting_structure": "a guess, made by putting other elements into another crystal's structure, with its cell estimated from like compounds, by learned potentials and a fit to DFT's volumes"}, "ground_state": {"method": "r²SCAN", "program": "dft", "energy_above_hull_meV_per_atom": 0}, "notes_on_the_results": {"notes": ["By their coarse meshes of k-points, the list's energies can be several meV off.", "Os spins are opposed in 2/3 of the Os–Os pairs at 6.02 Å and in none at 8.52 Å. Gd spins are opposed in 2/3 of the Gd–Gd pairs at 6.02 Å and in none at 8.52 Å. The spins form alternating (110) layers, 3.0 Å apart.", "This is the lowest state found from six collinear starts. The list's distances and energies, per Gd or Os atom, are from rougher runs with fewer k-points, on the structure relaxed from parallel spins. With the full k-points, and relaxed only where that promised a gain, this state lies 48 meV per Gd or Os atom below parallel spins. Relaxing this order promised next to no gain, so its structure is the one to which the parallel start relaxed. The list leaves out further states, from −6.6 up.", "Without a U, the gap in r²SCAN of a compound with moments on an open d shell can be several times too narrow."]}}